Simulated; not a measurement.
{"series": "The ideal strength of LiNbO3-type crystals in shear on (0 0 0 1) along [-1 1 0 0]", "what_changes": "the crystal", "about": "These values are gathered from the members' own records, and the series may have further members that aren't given here. A pair of members is compared in the methods that have both. The methods disagree on it if two put it in opposite orders, each by more than any stated margin, and it's otherwise too close to tell if one is within that margin. Signs are counted likewise. A percentage is null where the mean size is within the margin. Agreement between methods doesn't show that they're right.", "quantities": [{"quantity": "the peak stress, in GPa", "methods_and_checks": ["The ideal strength is the first peak of the true stress against the engineering strain, along a path that keeps the cell's periodicity and the symmetry that the load leaves. It is an upper bound for a crystal with no defects, and real ones usually fail far below it. Each functional followed its own path in VASP 6.6.1 (a patched build), but any value of HSE06's is an estimate from a single point. On the cases calculated so far, the main method missed its check against published measurements, most of them taken from abstracts or at second hand: a crystal's lowest limit in shear differed from the stress at an indenter's first pop-in by 38% (1.9 GPa) at the median of 22 crystals, and was the higher in 12, and the order was right in 83% of the pairs whose measurements differ by over 30%."], "members": [{"member": "LiNbO3-type LiNbO3", "note": "In RPBE the structure changes abruptly, or the stress dips, just past 12.2% strain and 4.68 GPa, so its highest stress may be another form's.", "r2SCAN": 10.9, "PBEsol": 10.3, "RPBE": 5.07, "HSE06": 9.49}, {"member": "LiNbO3-type LiTaO3", "note": "In r²SCAN the path becomes unstable at about 16.1% strain and 13.3 GPa, which is 96% of its highest stress, by a long elastic wave that runs along about (1, 0, 0.3) in x, y and z and moves the atoms along (0.8, 0, 0.6). Beyond that the crystal would leave this path. It may fail there, or turn into a less symmetric form that carries more, which wasn't followed. The functionals peak at very different strains, so they may not fail in the same way.", "r2SCAN": 13.9, "PBEsol": 12.9, "RPBE": 6.95, "HSE06": 12.5}], "agreement": {"margin": 0.2, "all methods": {"on_each_member's_sign": {"agree": 2, "disagree": 0}, "on_each_pair's_order": {"agree": 1, "disagree": 0}}, "PBEsol against r2SCAN": {"on_each_member's_sign": {"agree": 2, "disagree": 0}, "on_each_pair's_order": {"agree": 1, "disagree": 0}, "mean_difference": -0.8, "mean_absolute_difference_as_percent_of_the_mean_size": 6.5, "mean_absolute_difference_in_changes_between_members_as_percent_of_their_mean_size": 13.3}, "RPBE against r2SCAN": {"on_each_member's_sign": {"agree": 2, "disagree": 0}, "on_each_pair's_order": {"agree": 1, "disagree": 0}, "mean_difference": -6.39, "mean_absolute_difference_as_percent_of_the_mean_size": 51.5, "mean_absolute_difference_in_changes_between_members_as_percent_of_their_mean_size": 37.3}, "HSE06 against r2SCAN": {"on_each_member's_sign": {"agree": 2, "disagree": 0}, "on_each_pair's_order": {"agree": 1, "disagree": 0}, "mean_difference": -1.41, "mean_absolute_difference_as_percent_of_the_mean_size": 11.3, "mean_absolute_difference_in_changes_between_members_as_percent_of_their_mean_size": 0.3}}}, {"quantity": "the strain at the peak, in per cent", "methods_and_checks": ["The ideal strength is the first peak of the true stress against the engineering strain, along a path that keeps the cell's periodicity and the symmetry that the load leaves. It is an upper bound for a crystal with no defects, and real ones usually fail far below it. Each functional followed its own path in VASP 6.6.1 (a patched build), but any value of HSE06's is an estimate from a single point. On the cases calculated so far, the main method missed its check against published measurements, most of them taken from abstracts or at second hand: a crystal's lowest limit in shear differed from the stress at an indenter's first pop-in by 38% (1.9 GPa) at the median of 22 crystals, and was the higher in 12, and the order was right in 83% of the pairs whose measurements differ by over 30%."], "members": [{"member": "LiNbO3-type LiNbO3", "note": "In RPBE the structure changes abruptly, or the stress dips, just past 12.2% strain and 4.68 GPa, so its highest stress may be another form's.", "r2SCAN": 18.9, "PBEsol": 17.5, "RPBE": 21.0}, {"member": "LiNbO3-type LiTaO3", "note": "In r²SCAN the path becomes unstable at about 16.1% strain and 13.3 GPa, which is 96% of its highest stress, by a long elastic wave that runs along about (1, 0, 0.3) in x, y and z and moves the atoms along (0.8, 0, 0.6). Beyond that the crystal would leave this path. It may fail there, or turn into a less symmetric form that carries more, which wasn't followed. The functionals peak at very different strains, so they may not fail in the same way.", "r2SCAN": 19.2, "PBEsol": 21.0, "RPBE": 11.3}], "agreement": {"margin": 2.0, "all methods": {"on_each_member's_sign": {"agree": 2, "disagree": 0}, "on_each_pair's_order": {"agree": 0, "disagree": 1}}, "PBEsol against r2SCAN": {"on_each_member's_sign": {"agree": 2, "disagree": 0}, "on_each_pair's_order": {"agree": 0, "disagree": 0, "too_close_to_tell": 1}, "mean_difference": 0.2, "mean_absolute_difference_as_percent_of_the_mean_size": 8.4, "mean_absolute_difference_in_changes_between_members_as_percent_of_their_mean_size": null}, "RPBE against r2SCAN": {"on_each_member's_sign": {"agree": 2, "disagree": 0}, "on_each_pair's_order": {"agree": 0, "disagree": 0, "too_close_to_tell": 1}, "mean_difference": -2.9, "mean_absolute_difference_as_percent_of_the_mean_size": 26.2, "mean_absolute_difference_in_changes_between_members_as_percent_of_their_mean_size": null}}}]}